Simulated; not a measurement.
{"series": "Thermal ALD on γ-TiAl(110) from TiCpCl3", "what_changes": "the co-reactant", "about": "These values are gathered from the members' own records, and the series may have further members that aren't given here. A pair of members is compared in the methods that have both. The methods disagree on it if two put it in opposite orders, each by more than any stated margin, and it's otherwise too close to tell if one is within that margin. Signs are counted likewise. A percentage is null where the mean size is within the margin. Agreement between methods doesn't show that they're right.", "quantities": [{"quantity": "the width of the film's window of self-limited growth up to 400 °C, in K (25 for each temperature in it)", "methods_and_checks": ["Our own mean-field simulations of thermal ALD on one face of the film, every 25 °C from 50 to 650 °C, with rate constants from plane-wave DFT: rev-vdW-DF2's structures and vibrations, and each functional's single points. Doses are 10 Pa of the precursor for 2 s and 100 Pa of each co-reactant for 10 s. optB88-vdW is close kin to rev-vdW-DF2, and RPBE has no dispersion, which can give a molecule a false barrier to landing. The model has only the film's own surface and buries free carbon only where a quantity says so, so it can miss the decomposition that ends a real window. It assumes that by-products never return, so that an uphill cycle can run, that a dose of Si or B limits itself, and that just one layer of a compound film can react in a cycle, and mixes freely. It also assumes that H and a co-reactant's own species don't crowd the precursor's, though in DFT's layers they do. Many windows rest on that, so a note gives rev-vdW-DF2's value with shared crowding where it differs. Each cycle has its own list of steps, whose choice can change a carbon-bearing precursor's growth hundreds of times, and decide whether there is any. A full layer can jam, since a step's products need their whole size in it, which can give a false lack of growth. Growth can be very sensitive to those sizes: making one residue 7% smaller cut one cycle's a hundredfold, and giving fragments that differ only in H their own sizes, in place of one, moved some onsets by over 200 K, in several functionals alike. Growth counts as the film's where it's near its composition, the precursor doesn't go on depositing with its residues, and no one foreign solid stays favoured, with over one atom a nm² of its foreign elements on the face, through all the doses (in unlimited growth, the precursor's) of the last cycle, or of most of the last ones where they swing. One usually is after some dose, so a real film may be impure. Growth doesn't count as self-limited where a longer dose of the precursor, or of a co-reactant with Al or Zn, was found to raise the deposit steeply, to several layers. All four functionals put every checked deposition from a halide, a carbonyl or RuO4 too far uphill, by about half of its enthalpy's mean size, so a lack of growth, or etching, may be false even where they agree. This model missed our pass mark against published processes (70% of each outcome right, and temperatures within 50 K, better than guessing their median and 75% in order). So did an earlier version, whose cases guided its changes. It ran at its own doses, on flat faces, and is fitted to no case, but wasn't built blind to any. Growth counted, self-limited or not, at any temperature that the paper tried, unless one foreign solid stayed favoured. The figures are rev-vdW-DF2's. Its new cases are too few for a pass. Of 6 processes that grew the metal, it grew it in 3, but all of those are just old cases with one more dose. In 6 that grew an oxide or a nitride, it grew no metal, but nothing else either. For 7 precursors, its temperatures of decomposition were a mean 219 K from the published ones (42% of the absolute temperature; +162 K with its sign), or 120 K (23%; +40 K) if their carbon can become graphite, against 85 K for guessing their median. Many of the published ones are only upper bounds, and one is disputed. On the old cases, which are no test of the changes, it grew the metal in 19 of the 24 that did (RPBE in 4, and rev-vdW-DF2 in 2 if every adsorbate crowds every other), and wrongly in 3 of the 11 that didn't. It was off by 78 K (16%; +58 K) in 18 lowest reported temperatures of growth, against 47 K for guessing, and by 267 K (50%; +255 K) in 8 of decomposition, or 126 K (24%; +37 K) with graphite, against 86 K. Temperatures outside 50 to 650 °C count as those ends, and without graphite 9 of the 15 precursors didn't decompose below 650 °C. Most of the processes that grew the metal burn the ligands of Ru, Rh or Ir, and none confirms the model's growth from a chloride, or of a silicide or an aluminide. The model also missed our pass mark on published processes for Co, Cu, Ni, Pt, W and four nitrides, with no silicide or aluminide among them. They were listed beforehand, but the model was then changed after runs on closely related cycles, and a few weren't calculated. In rev-vdW-DF2 it grew the metal in 13 of 15 that did (7 if every adsorbate crowds every other, and 4 in RPBE), though two of those were only a Cu precursor's own decomposition. The count stayed at 13 until more of nitrogen's steps were added, which made it 14, but that came after these results had been seen, so the gain is no test. It grew the metal in just 2 of 12 more that had been set aside as poorer tests. It grew a conducting nitride in 2 of 10 that did, and only from 450 °C. Of 28 that gave an oxide, another nitride or nothing, it wrongly grew the conductor in 11 (4 with that crowding), and nothing in 14. With O₂ or O₃ as the only co-reactant, all 12 processes of Co, Cu, Ni and W really gave oxides, but it gave the metal in 7. It was off by a mean 122 K (23% of the absolute temperature; +89 K with its sign) in 11 lowest reported temperatures of growth, most of all on the nitrides, against 79 K for guessing their median. In 11 temperatures of decomposition, many only bounds and none on Cu or Ni, it was off by 264 K (51%; +264 K), or 135 K (26%; +84 K) with graphite, against 66 K. Those figures count as 650 °C the 2 that didn't grow below that, and the 7 that didn't decompose (1 with graphite)."], "members": [{"member": "Al(C2H5)3", "note": "The precursor's carbon has no sink in the model's main runs, so any that stays shuts the face, and limits the growth by assumption. A lack of deposition by the precursor alone, or a window's upper end, is therefore no sign that it's stable. In the other limit, if its carbon can also become graphite with no barrier, which may be too easy, the precursor alone first goes on depositing at 425 °C in rev-vdW-DF2. Only bare C atoms and chains become graphite, so any other fragments can jam the face, and delay that by over 100 K. Near or below the simulated amounts of C*, DFT's layers rebuild the face or react, so their saturation is unsure, and a real face may go on reacting.", "rev-vdW-DF2": 0.0, "r²SCAN+rVV10": 0.0, "optB88-vdW": 0.0, "RPBE": 0.0}, {"member": "Al(CH3)2Cl and then H2", "note": "The precursor's carbon has no sink in the model's main runs, so any that stays shuts the face, and limits the growth by assumption. A lack of deposition by the precursor alone, or a window's upper end, is therefore no sign that it's stable. In the other limit, if its carbon can also become graphite with no barrier, which may be too easy, the precursor alone first goes on depositing at 425 °C in rev-vdW-DF2. Only bare C atoms and chains become graphite, so any other fragments can jam the face, and delay that by over 100 K. No calculated solid limits how fast AlHCl2 can leave, so that volatility is assumed. Near or below the simulated amounts of C*, DFT's layers rebuild the face or react, so their saturation is unsure, and a real face may go on reacting.", "rev-vdW-DF2": 0.0, "r²SCAN+rVV10": 0.0, "optB88-vdW": 0.0, "RPBE": 0.0}, {"member": "Al(CH3)3", "note": "The precursor's carbon has no sink in the model's main runs, so any that stays shuts the face, and limits the growth by assumption. A lack of deposition by the precursor alone, or a window's upper end, is therefore no sign that it's stable. In the other limit, if its carbon can also become graphite with no barrier, which may be too easy, the precursor alone first goes on depositing at 425 °C in rev-vdW-DF2. Only bare C atoms and chains become graphite, so any other fragments can jam the face, and delay that by over 100 K. Near or below the simulated amounts of C*, DFT's layers rebuild the face or react, so their saturation is unsure, and a real face may go on reacting.", "rev-vdW-DF2": 0.0, "r²SCAN+rVV10": 0.0, "optB88-vdW": 0.0, "RPBE": 0.0}, {"member": "Al(CH3)3 and then H2", "note": "The precursor's carbon has no sink in the model's main runs, so any that stays shuts the face, and limits the growth by assumption. A lack of deposition by the precursor alone, or a window's upper end, is therefore no sign that it's stable. In the other limit, if its carbon can also become graphite with no barrier, which may be too easy, the precursor alone first goes on depositing at 425 °C in rev-vdW-DF2. Only bare C atoms and chains become graphite, so any other fragments can jam the face, and delay that by over 100 K.", "rev-vdW-DF2": 0.0, "r²SCAN+rVV10": 0.0, "optB88-vdW": 0.0, "RPBE": 0.0}, {"member": "Al(CH3CH(CH2)CH3)3", "note": "The precursor's carbon has no sink in the model's main runs, so any that stays shuts the face, and limits the growth by assumption. A lack of deposition by the precursor alone, or a window's upper end, is therefore no sign that it's stable. In the other limit, if its carbon can also become graphite with no barrier, which may be too easy, the precursor alone first goes on depositing at 425 °C in rev-vdW-DF2. Only bare C atoms and chains become graphite, so any other fragments can jam the face, and delay that by over 100 K. Near or below the simulated amounts of C*, DFT's layers rebuild the face or react, so their saturation is unsure, and a real face may go on reacting.", "rev-vdW-DF2": 0.0, "r²SCAN+rVV10": 0.0, "optB88-vdW": 0.0, "RPBE": 0.0}, {"member": "Al(N(CH3)2)3 and then H2", "note": "The precursor's carbon has no sink in the model's main runs, so any that stays shuts the face, and limits the growth by assumption. A lack of deposition by the precursor alone, or a window's upper end, is therefore no sign that it's stable. In the other limit, if its carbon can also become graphite with no barrier, which may be too easy, the precursor alone first goes on depositing at 425 °C in rev-vdW-DF2. Only bare C atoms and chains become graphite, so any other fragments can jam the face, and delay that by over 100 K. Near or below the simulated amounts of C* and N*, DFT's layers rebuild the face or react, so their saturation is unsure, and a real face may go on reacting.", "rev-vdW-DF2": 0.0, "r²SCAN+rVV10": 0.0, "optB88-vdW": 0.0, "RPBE": 0.0}, {"member": "AlCl3 and then H2", "note": "The precursor's carbon has no sink in the model's main runs, so any that stays shuts the face, and limits the growth by assumption. A lack of deposition by the precursor alone, or a window's upper end, is therefore no sign that it's stable. In the other limit, if its carbon can also become graphite with no barrier, which may be too easy, the precursor alone first goes on depositing at 425 °C in rev-vdW-DF2. Only bare C atoms and chains become graphite, so any other fragments can jam the face, and delay that by over 100 K. In rev-vdW-DF2 at 150 and 300 to 400 °C a dose converts or removes nearly all of the main solid in the one layer within reach, so with a deeper reach it might go on. Near or below the simulated amounts of C* and Cl*, DFT's layers rebuild the face or react, so their saturation is unsure, and a real face may go on reacting.", "rev-vdW-DF2": 0.0, "r²SCAN+rVV10": 0.0, "optB88-vdW": 0.0, "RPBE": 0.0}, {"member": "AlH(CH3)2", "note": "The precursor's carbon has no sink in the model's main runs, so any that stays shuts the face, and limits the growth by assumption. A lack of deposition by the precursor alone, or a window's upper end, is therefore no sign that it's stable. In the other limit, if its carbon can also become graphite with no barrier, which may be too easy, the precursor alone first goes on depositing at 425 °C in rev-vdW-DF2. Only bare C atoms and chains become graphite, so any other fragments can jam the face, and delay that by over 100 K.", "rev-vdW-DF2": 0.0, "r²SCAN+rVV10": 0.0, "optB88-vdW": 0.0, "RPBE": 0.0}, {"member": "AlH3(N(CH3)3)", "note": "The precursor's carbon has no sink in the model's main runs, so any that stays shuts the face, and limits the growth by assumption. A lack of deposition by the precursor alone, or a window's upper end, is therefore no sign that it's stable. In the other limit, if its carbon can also become graphite with no barrier, which may be too easy, the precursor alone first goes on depositing at 425 °C in rev-vdW-DF2. Only bare C atoms and chains become graphite, so any other fragments can jam the face, and delay that by over 100 K.", "rev-vdW-DF2": 0.0, "r²SCAN+rVV10": 0.0, "optB88-vdW": 0.0, "RPBE": 0.0}, {"member": "AlI3 and then H2", "note": "The precursor's carbon has no sink in the model's main runs, so any that stays shuts the face, and limits the growth by assumption. A lack of deposition by the precursor alone, or a window's upper end, is therefore no sign that it's stable. In the other limit, if its carbon can also become graphite with no barrier, which may be too easy, the precursor alone first goes on depositing at 425 °C in rev-vdW-DF2. Only bare C atoms and chains become graphite, so any other fragments can jam the face, and delay that by over 100 K. In rev-vdW-DF2 at 350 to 400 °C a dose converts or removes nearly all of the main solid in the one layer within reach, so with a deeper reach it might go on. Near or below the simulated amounts of C* and I*, DFT's layers rebuild the face or react, so their saturation is unsure, and a real face may go on reacting.", "rev-vdW-DF2": 0.0, "r²SCAN+rVV10": 0.0, "optB88-vdW": 0.0, "RPBE": 0.0}], "agreement": {"margin": 25.0, "all methods but RPBE": {"on_each_member's_sign": {"agree": 0, "disagree": 0, "too_close_to_tell": 10}, "on_each_pair's_order": {"agree": 0, "disagree": 0, "too_close_to_tell": 45}}, "all methods": {"on_each_member's_sign": {"agree": 0, "disagree": 0, "too_close_to_tell": 10}, "on_each_pair's_order": {"agree": 0, "disagree": 0, "too_close_to_tell": 45}}, "r²SCAN+rVV10 against rev-vdW-DF2": {"on_each_member's_sign": {"agree": 0, "disagree": 0, "too_close_to_tell": 10}, "on_each_pair's_order": {"agree": 0, "disagree": 0, "too_close_to_tell": 45}, "mean_difference": 0.0, "mean_absolute_difference_as_percent_of_the_mean_size": null, "mean_absolute_difference_in_changes_between_members_as_percent_of_their_mean_size": null}, "optB88-vdW against rev-vdW-DF2": {"on_each_member's_sign": {"agree": 0, "disagree": 0, "too_close_to_tell": 10}, "on_each_pair's_order": {"agree": 0, "disagree": 0, "too_close_to_tell": 45}, "mean_difference": 0.0, "mean_absolute_difference_as_percent_of_the_mean_size": null, "mean_absolute_difference_in_changes_between_members_as_percent_of_their_mean_size": null}, "RPBE against rev-vdW-DF2": {"on_each_member's_sign": {"agree": 0, "disagree": 0, "too_close_to_tell": 10}, "on_each_pair's_order": {"agree": 0, "disagree": 0, "too_close_to_tell": 45}, "mean_difference": 0.0, "mean_absolute_difference_as_percent_of_the_mean_size": null, "mean_absolute_difference_in_changes_between_members_as_percent_of_their_mean_size": null}}}]}